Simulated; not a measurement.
{"formula": "La9Bi5O5", "space_group": "P4/n", "property": "orbital make-up of the electronic states", "method": {"name": "r²SCAN+rVV10, with Löwdin's projections of the states", "program": "our DFT code", "known_error": "In our tests on 61 crystals, our DFT code and VASP agreed within 0.05 eV on a centre and 1 point on a share nine times in ten, but another choice of orbitals often changes a share by 10 to 60% of itself, and typically moves a centre by 0.1 eV, or by 0.3 for an early metal's d and 0.7 for a metal's p."}, "notes": ["Our DFT code projects the states on free atoms' orbitals, made orthogonal by Löwdin's method, and our own script averages over energy, so counts and shares are approximate.", "A shell's centre is the mean energy of the middle 80% of its filled states, over all its element's atoms, and its marks are the means around their 10% and 90% points. Its count includes its share of the bonds, so a formally empty shell has one too.", "What a shell has below the lowest energy that is counted, as in the 2s bands of N, O and F, is left out, so its count can be short.", "Energies are from the Fermi level, and states are counted down to −12 eV, or −17 for Bi 6s. A shell may have gaps between its marks, so its centre is a mean and needn't be a level. Weight in a distant band can pull a mark far out, and the centre too.", "Densities of states are of both spins, and are converged to about 5%, except beside narrow peaks and in dips. Those at the Fermi level are averaged over about 0.1 eV, so beside a steep edge they take in its tail.", "The rest of the states lies in shells that aren't named, such as most elements' outer s, or in no orbital, as between the atoms. Most metals' empty p shells aren't projected on, so their neighbours' counts and shares take in part of that weight.", "The d shell of La is wide enough to take in part of the neighbours' states, so its weight in the filled states and at the Fermi level can be too high.", "The f shell of La is empty in the free atom, so its count is mixed in from other states, and its weight in the filled states and at the Fermi level depends much on the projection.", "These states are calculated without spin–orbit coupling, which would split Bi 6p."], "values": {"filled_shells": {"La 5d": {"electrons_per_atom": 1.7, "centre_eV": -3.5, "lower_mark_eV": -7.5, "upper_mark_eV": -0.9}, "La 4f": {"electrons_per_atom": 0.2, "centre_eV": -3.36, "lower_mark_eV": -5.8, "upper_mark_eV": -1.0}, "Bi 6s": {"electrons_per_atom": 1.6, "centre_eV": -10.97, "lower_mark_eV": -11.2, "upper_mark_eV": -10.8}, "Bi 6p": {"electrons_per_atom": 3.8, "centre_eV": -2.42, "lower_mark_eV": -3.4, "upper_mark_eV": -1.8}, "O 2p": {"electrons_per_atom": 4.7, "centre_eV": -5.36, "lower_mark_eV": -6.0, "upper_mark_eV": -4.5}}, "states_at_the_fermi_level_per_eV_per_atom": 0.35, "mean_states_per_eV_per_atom_in_ranges_from_the_fermi_level": {"−1.5 to 0 eV": 0.1, "−0.3 to 0 eV": 0.27, "0 to 0.3 eV": 0.49, "0 to 1.5 eV": 1.03}, "shares_at_the_fermi_level_percent": {"La 5d": 78, "La 4f": 10, "Bi 6p": 5, "O 2p": 2, "the rest": 5}, "states_at_the_fermi_level_per_eV_per_atom_of_its_element": {"La 5d": 0.57, "La 4f": 0.074, "Bi 6s": 0.003, "Bi 6p": 0.065, "O 2p": 0.026}}, "structure": {"origin_choice": 2, "cell": {"a": 10.518, "c": 9.427}, "sites": [["La", "2c", 0.25, 0.25, 0.1724], ["La", "8g", 0.0227, 0.169, 0.5021], ["La", "8g", 0.0461, 0.646, 0.1591], ["Bi", "2c", 0.25, 0.25, 0.808], ["Bi", "8g", 0.0534, 0.6529, 0.7981], ["O", "2c", 0.25, 0.25, 0.4273], ["O", "8g", 0.0248, 0.6285, 0.411]], "relaxed_in": "r²SCAN+rVV10", "starting_structure": "a guess, made by putting other elements into another crystal's structure, and relaxing or resizing it with learned potentials"}, "ground_state": {"method": "r²SCAN+rVV10", "program": "our DFT code", "energy_above_hull_meV_per_atom": 0, "magnetic_order": "none"}, "notes_on_the_results": {"notes": ["Within 1.5 eV of the Fermi level the density of states, per eV and atom and averaged over about 0.1 eV, is highest (4.50) at the upper end of that range. Unaveraged, it is under 0.002, as in a gap or a very light band, from about −1.08 to −0.88 eV."]}, "run_times": {"this_property": ["Our DFT code, r²SCAN+rVV10 single point with density of states (38 atoms, 4×4×4 k-mesh, 7×7×7 k-mesh for the density of states): 4.1 min on 16 vCPUs (AMD EPYC)."]}}